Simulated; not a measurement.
{"material": "Cmcm ScSi(010) on Fm-3m Cs₂PtCl₆(111)", "family": "metals on semiconductors and insulators", "design": {"substrate": "Cs2PtCl6", "film": "ScSi", "fit": 1}, "method": "One abrupt interface between two stoichiometric slabs in vacuum, at 0 K, with the film strained to the substrate. Indices are on the axes of each space group's standard setting. Each crystal was relaxed beforehand in r²SCAN+rVV10 in VASP. The learned potential PET-MAD ranked its faces and endings, and with D3 chose the arrangement, and but for magnetic metals and some other magnets set the film's thinning and inner displacements and each slab's far face, which DFT holds as they are. r²SCAN+rVV10 in our DFT code (PAW, 480 eV, dipole correction) relaxed up to 6 Å on each side of the interface, and the same atoms of each slab alone, for up to three pairs of endings. The values are those of the pair with the highest work of separation less the cost of its two cuts, which is the potential's less what the bare slabs gain in DFT. Band edges are those of the unstrained bulk crystals in HSE06, plus any spin–orbit shift from r²SCAN in VASP, lined up by the atoms' potentials in each slab's middle, and followed to the interface along any field there.", "check_against_measurements": {"summary": "The barriers were compared with published measurements on 249 pairs, whatever face was measured and with a pair's two barriers related by its measured gap, and were 0.45 eV off for electrons and 0.53 for holes (root mean square), with the largest misses on wide gaps. Their differences between two substrates under one metal beat predicting none, though for electrons only narrowly without the gaps of over 5 eV, but those between two metals on one substrate didn't: they were 0.44 eV off against 0.38, though 70% of those measured at 0.2 eV or more had the right sign. The works were compared with those of 62 pairs, mostly from liquid drops on ceramics or glass and then raised by 28% (the median by which the solid metals' calculated surface energies exceed their liquids' measured surface tensions), and were 0.76 J/m² too high on average, most of all on nitrides, SiC and diamond, and their differences were worse than predicting none (1.04 against 0.54 J/m²). The dipole is unchecked. Where two metals' barriers were calculated to differ by 0.65 eV or more, the measured difference was typically a third of that, so a ranking of metals is the calculation's, and may not hold in real contacts. The 25 electron barriers that were calculated at 0.6 eV or less, with 1.5 eV or more for holes, were 0.5 eV too low on average. About a fifth of the library was added after this comparison: most of its magnets, ordered alloys and semimetals, every crystal of over 24 atoms, and those with Pr, Nd or a noble gas. Eleven electron barriers with those metals, seven of them Cr's, were then 0.77 eV off, or 0.43 without Cr on BN, which was 2.2 eV too low. Three more were stopped unfinished.", "properties": {"electron barrier": {"bar": "missed, with an error in a change of substrate of 0.63 eV, against a bar of 0.40 and 1.31 for predicting no change", "least_change_taken_as_resolved": "0.65 eV"}, "hole barrier": {"bar": "missed, with an error in a change of substrate of 0.80 eV, against a bar of 0.40 and 1.71 for predicting no change", "least_change_taken_as_resolved": "0.8 eV"}}, "failed": {"a barrier's change between two metals on one substrate": "an error of 0.44 eV, against a bar of 0.40 and 0.38 for predicting no change", "work of separation": "an error in a change of 1.04 J/m², against a bar of 0.45 and 0.54 for predicting no change"}}, "known_limit": "Against measurements of liquid metals on crystals with a gap, this method's works of separation did worse than predicting no change. They are those of ideal, clean faces, and can be many times the measured ones, above all on diamond, SiC and nitrides. Our DFT code often warns that a k-mesh, which is shifted off Γ, lacks the crystal's symmetry. For 107 bulk crystals with that warning, the HSE06 gaps were within 0.1 eV of VASP's. Its effect on the slabs is untested.", "warnings": ["Nothing tests how far the two crystals would react in time, or whether this interface could be grown. Other faces, endings or oxygen contents can give very different values."], "caution": "Some of these results are doubtful; see the notes after them.", "substrate": {"formula": "Cs2PtCl6", "space_group": "Fm-3m", "lattice_lengths_A": [10.153, 10.153, 10.153], "face": "(111)", "cells_in_the_ending": 1, "outer_planes_before_relaxing": "CsCl₃, Pt at 1.5 Å, CsCl₃ at 2.8 Å", "on_the_relaxed_bare_face": "each element's outermost atom lies at a depth of 0.0 Å for Cs, 0.0 Å for Cl and 1.4 Å for Pt", "hse06_gap_eV": 3.15, "r2scan_rvv10_gap_without_spin_orbit_coupling_eV": 2.18, "spin_orbit_coupling_included": true, "bare_ionisation_energy_eV": 7.32, "bare_electron_affinity_eV": 4.17}, "film": {"formula": "ScSi", "space_group": "Cmcm", "lattice_lengths_A": [3.986, 9.885, 3.663], "face": "(010)", "cells_in_the_ending": 1, "outer_planes_before_relaxing": "Sc, Si at 0.6 Å, Si at 2.2 Å, Sc at 2.8 Å", "on_the_relaxed_bare_face": "each element's outermost atom lies at a depth of 0.0 Å for Sc and 0.4 Å for Si", "note": "The lattice lengths are the unstrained crystal's, and the bare levels the strained film's.", "bare_work_function_eV": 2.71}, "fit": "6 cells of ScSi(010) on 2 of Cs₂PtCl₆(111), with [001] along [10-1], in 89.3 Å² and 144 atoms; the film is strained by +4.0% and −2.0% in the plane and −0.3% along its normal", "values": {"electron_barrier_eV": 1.71, "hole_barrier_eV": 1.44, "work_of_separation_J_per_m2": 1.32, "shortest_distance_across_A": 2.45, "interface_dipole_eV": -3.17}, "standard_errors": {}, "definitions": {"electron_barrier_eV": "The substrate's conduction edge less the Fermi level.", "hole_barrier_eV": "The Fermi level less the substrate's valence edge.", "work_of_separation_J_per_m2": "The energy to part the interface into two relaxed slabs, with the film still strained.", "shortest_distance_across_A": "The shortest distance between an atom of the substrate and one of the film.", "interface_dipole_eV": "How far joining raises the film's levels against the substrate's, from where a common vacuum level puts them."}, "search": ["the learned potential PET-MAD, with D3's dispersion, relaxed 32 placings, and has a work of separation of 1.44 J/m² for this one", "Cs₂PtCl₆ ends, before relaxing and in one cell of its face, in CsCl₃, Pt at 1.5 Å, CsCl₃ at 2.8 Å", "ScSi ends, before relaxing and in one cell of its face, in Sc, Si at 0.6 Å, Si at 2.2 Å, Sc at 2.8 Å"], "other_endings": [], "bonding": "shortest distance across 2.45 Å (Sc–Cl, the film's atom first); contacts within 1.17 times their covalent radii and 0.7 Å of both atoms' shortest: Sc–Cl 11.2 per nm² at 2.45–2.85 Å, Si–Cs 1.1 per nm² at 4.10 Å", "structure": {"cell_A": [[7.179, 0.0, 0.0], [0.0, 12.435, 0.0], [0.0, 0.0, 50.4]], "symbols": "Cs Cl Cl Cl Pt Cl Cl Cl Cs Cs Cl Cl Cl Pt Cl Cl Cl Cs Cs Cl Cl Cl Pt Cl Cl Cl Cs Cs Cl Cl Cl Pt Cl Cl Cl Cs Cs Cl Cl Cl Pt Cl Cl Cl Cs Cs Cl Cl Cl Pt Cl Cl Cl Cs Cs Cl Cl Cl Pt Cl Cl Cl Cs Cs Cl Cl Cl Pt Cl Cl Cl Cs Sc Si Si Sc Sc Si Si Sc Sc Si Si Sc Sc Si Si Sc Sc Si Si Sc Sc Si Si Sc Sc Si Si Sc Sc Si Si Sc Sc Si Si Sc Sc Si Si Sc Sc Si Si Sc Sc Si Si Sc Sc Si Si Sc Sc Si Si Sc Sc Si Si Sc Sc Si Si Sc Sc Si Si Sc Sc Si Si Sc", "substrate_atoms": 72, "positions_from_the_learned_potential_A": [[0.0, 4.14, 7.35], [5.53, 0.96, 7.41], [3.59, 4.31, 7.41], [1.66, 0.96, 7.41], [0.0, 0.0, 8.76], [5.24, 5.27, 10.12], [0.0, 1.91, 10.12], [1.94, 5.26, 10.12], [3.6, 2.08, 10.26], [0.0, 0.0, 13.2], [1.94, 3.03, 13.31], [3.59, 0.16, 13.31], [5.24, 3.03, 13.31], [3.59, 2.07, 14.66], [5.24, 1.12, 16.01], [3.59, 3.98, 16.01], [1.94, 1.12, 16.01], [0.0, 4.14, 16.13], [3.59, 2.07, 19.06], [5.53, 5.1, 19.17], [0.0, 2.24, 19.17], [1.65, 5.1, 19.17], [0.0, 4.14, 20.52], [1.65, 3.19, 21.88], [0.0, 6.05, 21.88], [5.53, 3.19, 21.88], [0.0, 0.0, 21.99], [7.18, 4.2, 24.8], [5.6, 0.94, 25.26], [3.56, 4.32, 25.18], [1.56, 0.95, 25.28], [7.17, 0.16, 26.73], [5.28, 5.71, 28.49], [0.01, 3.12, 28.64], [1.86, 5.75, 28.49], [3.6, 2.2, 27.47], [3.59, 10.36, 7.35], [1.94, 7.17, 7.41], [0.0, 10.53, 7.41], [5.25, 7.18, 7.41], [3.59, 6.22, 8.76], [1.65, 11.48, 10.12], [3.59, 8.12, 10.12], [5.53, 11.48, 10.12], [0.01, 8.29, 10.26], [3.59, 6.22, 13.2], [5.53, 9.24, 13.31], [0.0, 6.38, 13.31], [1.65, 9.24, 13.31], [0.0, 8.29, 14.66], [1.65, 7.34, 16.01], [7.18, 10.2, 16.01], [5.53, 7.34, 16.01], [3.59, 10.36, 16.13], [0.0, 8.29, 19.06], [1.94, 11.32, 19.17], [3.59, 8.45, 19.17], [5.24, 11.32, 19.17], [3.59, 10.36, 20.52], [5.24, 9.41, 21.88], [3.59, 12.27, 21.88], [1.94, 9.41, 21.88], [3.59, 6.22, 21.99], [3.59, 10.39, 24.75], [2.0, 7.2, 25.43], [7.17, 10.15, 24.68], [5.18, 7.17, 25.44], [3.58, 6.31, 26.86], [1.7, 11.8, 28.19], [3.61, 8.45, 28.67], [5.45, 11.79, 28.18], [0.0, 8.8, 27.43], [3.58, 7.77, 43.05], [5.38, 5.7, 42.66], [3.58, 5.7, 41.04], [5.38, 3.62, 40.47], [3.59, 5.69, 38.29], [5.38, 7.77, 37.74], [3.59, 7.77, 36.13], [5.38, 5.69, 35.58], [3.59, 7.79, 33.37], [5.39, 5.7, 32.86], [3.58, 5.67, 31.35], [5.49, 3.72, 30.51], [3.58, 3.63, 43.05], [5.38, 1.55, 42.66], [3.58, 1.55, 41.04], [5.38, 11.91, 40.47], [3.59, 1.55, 38.29], [5.38, 3.62, 37.74], [3.59, 3.62, 36.13], [5.38, 1.55, 35.58], [3.59, 3.62, 33.37], [5.35, 1.55, 32.83], [3.59, 1.6, 31.19], [5.39, 11.91, 30.65], [3.58, 11.92, 43.05], [5.38, 9.84, 42.66], [3.58, 9.84, 41.04], [5.38, 7.77, 40.47], [3.59, 9.84, 38.29], [5.38, 11.91, 37.74], [3.59, 11.91, 36.13], [5.38, 9.84, 35.58], [3.59, 11.92, 33.4], [5.41, 9.84, 32.83], [3.58, 9.89, 31.33], [5.27, 7.68, 30.53], [7.17, 7.77, 43.05], [1.79, 5.7, 42.66], [7.17, 5.7, 41.04], [1.79, 3.62, 40.47], [0.0, 5.69, 38.29], [1.8, 7.77, 37.74], [0.0, 7.77, 36.13], [1.8, 5.69, 35.58], [7.18, 7.78, 33.38], [1.78, 5.7, 32.86], [7.18, 5.74, 31.31], [1.68, 3.72, 30.52], [7.17, 3.63, 43.05], [1.79, 1.55, 42.66], [7.17, 1.55, 41.04], [1.79, 11.91, 40.47], [0.0, 1.55, 38.29], [1.8, 3.62, 37.74], [0.0, 3.62, 36.13], [1.8, 1.55, 35.58], [7.18, 3.61, 33.37], [1.82, 1.55, 32.83], [7.17, 1.51, 31.33], [1.78, 11.91, 30.66], [7.17, 11.92, 43.05], [1.79, 9.84, 42.66], [7.17, 9.84, 41.04], [1.79, 7.77, 40.47], [0.0, 9.84, 38.29], [1.8, 11.91, 37.74], [0.0, 11.91, 36.13], [1.8, 9.84, 35.58], [7.18, 11.92, 33.4], [1.77, 9.84, 32.83], [7.18, 9.79, 31.21], [1.91, 7.68, 30.52]], "relaxed_positions_A": [[0.0, 4.14, 7.35], [5.53, 0.96, 7.41], [3.59, 4.31, 7.41], [1.66, 0.96, 7.41], [0.0, 0.0, 8.76], [5.24, 5.27, 10.12], [0.0, 1.91, 10.12], [1.94, 5.26, 10.12], [3.6, 2.08, 10.26], [0.0, 0.0, 13.2], [1.94, 3.03, 13.31], [3.59, 0.16, 13.31], [5.24, 3.03, 13.31], [3.59, 2.07, 14.66], [5.24, 1.12, 16.01], [3.59, 3.98, 16.01], [1.94, 1.12, 16.01], [0.0, 4.14, 16.13], [3.59, 2.07, 19.06], [5.53, 5.1, 19.17], [0.0, 2.24, 19.17], [1.65, 5.1, 19.17], [0.0, 4.14, 20.52], [1.65, 3.19, 21.88], [0.0, 6.05, 21.88], [5.53, 3.19, 21.88], [0.0, 0.0, 21.99], [7.18, 4.19, 24.76], [5.59, 1.09, 25.5], [3.59, 3.99, 24.6], [1.6, 1.09, 25.5], [7.18, 0.51, 27.01], [5.29, 6.36, 28.84], [-0.01, 3.74, 28.9], [1.89, 6.35, 28.83], [3.58, 2.92, 27.43], [3.59, 10.36, 7.35], [1.94, 7.17, 7.41], [0.0, 10.53, 7.41], [5.25, 7.18, 7.41], [3.59, 6.22, 8.76], [1.65, 11.48, 10.12], [3.59, 8.12, 10.12], [5.53, 11.48, 10.12], [0.01, 8.29, 10.26], [3.59, 6.22, 13.2], [5.53, 9.24, 13.31], [0.0, 6.38, 13.31], [1.65, 9.24, 13.31], [0.0, 8.29, 14.66], [1.65, 7.34, 16.01], [7.18, 10.2, 16.01], [5.53, 7.34, 16.01], [3.59, 10.36, 16.13], [0.0, 8.29, 19.06], [1.94, 11.32, 19.17], [3.59, 8.45, 19.17], [5.24, 11.32, 19.17], [3.59, 10.36, 20.52], [5.24, 9.41, 21.88], [3.59, 12.27, 21.88], [1.94, 9.41, 21.88], [3.59, 6.22, 21.99], [3.59, 10.39, 24.78], [1.99, 7.11, 25.65], [7.18, 10.29, 24.68], [5.18, 7.12, 25.65], [3.59, 6.64, 27.2], [1.74, 12.32, 28.51], [3.58, 9.15, 28.99], [5.45, 12.32, 28.51], [-0.0, 9.12, 27.46], [3.58, 8.47, 43.41], [5.38, 6.4, 43.01], [3.58, 6.4, 41.4], [5.38, 4.32, 40.83], [3.59, 6.39, 38.65], [5.39, 8.47, 38.1], [3.59, 8.47, 36.48], [5.39, 6.39, 35.93], [3.59, 8.48, 33.73], [5.39, 6.39, 33.21], [3.59, 6.35, 31.69], [5.51, 4.41, 30.78], [3.58, 4.33, 43.41], [5.38, 2.25, 43.01], [3.58, 2.25, 41.4], [5.38, 12.61, 40.83], [3.59, 2.25, 38.65], [5.39, 4.32, 38.1], [3.59, 4.32, 36.48], [5.39, 2.25, 35.93], [3.59, 4.31, 33.71], [5.36, 2.25, 33.16], [3.59, 2.3, 31.49], [5.4, 12.59, 30.94], [3.58, 12.62, 43.41], [5.38, 10.54, 43.01], [3.58, 10.54, 41.4], [5.38, 8.47, 40.83], [3.59, 10.54, 38.65], [5.39, 12.61, 38.1], [3.59, 12.61, 36.48], [5.39, 10.54, 35.93], [3.59, 12.61, 33.73], [5.41, 10.54, 33.18], [3.59, 10.58, 31.66], [5.24, 8.37, 30.83], [7.17, 8.47, 43.41], [1.79, 6.4, 43.01], [7.17, 6.4, 41.4], [1.79, 4.32, 40.83], [0.0, 6.39, 38.65], [1.8, 8.47, 38.1], [0.0, 8.47, 36.48], [1.8, 6.39, 35.93], [7.18, 8.47, 33.72], [1.79, 6.39, 33.21], [7.18, 6.43, 31.64], [1.67, 4.41, 30.78], [7.17, 4.33, 43.41], [1.79, 2.25, 43.01], [7.17, 2.25, 41.4], [1.79, 12.61, 40.83], [0.0, 2.25, 38.65], [1.8, 4.32, 38.1], [0.0, 4.32, 36.48], [1.8, 2.25, 35.93], [7.18, 4.29, 33.7], [1.82, 2.25, 33.16], [7.18, 2.2, 31.63], [1.78, 12.59, 30.94], [7.17, 12.62, 43.41], [1.79, 10.54, 43.01], [7.17, 10.54, 41.4], [1.79, 8.47, 40.83], [0.0, 10.54, 38.65], [1.8, 12.61, 38.1], [0.0, 12.61, 36.48], [1.8, 10.54, 35.93], [7.18, 12.61, 33.73], [1.77, 10.53, 33.18], [7.18, 10.44, 31.52], [1.93, 8.37, 30.84]], "largest_force_eV_per_A": 0.062}, "notes_on_the_results": {"warnings": ["The joined cell has rearranged, moving an atom of Cl in Cs₂PtCl₆ by 2.2 Å, and another search could end elsewhere.", "The crystals have begun to react or mix, and the values include that. These atoms have lost at least half of their shortest bonds to their own crystal, and are bonded to the other: 2 Cl of Cs₂PtCl₆ (from Pt to Sc)."]}, "run_times": ["structure search with the learned potential PET-MAD and D3 (144 atoms): 238 s on 16 vCPUs (Intel Xeon).", "r²SCAN+rVV10 potentials and edges of a bulk crystal in our DFT code (9 atoms): 8 s on 16 vCPUs (AMD EPYC).", "HSE06 band edges of a bulk crystal in our DFT code (9 atoms): 10 s on 16 vCPUs (AMD EPYC).", "r²SCAN+rVV10 relaxation of a slab in our DFT code, 3 runs (72 to 144 atoms): 40 to 1,354 s each on 16 vCPUs (AMD EPYC, Intel Xeon).", "r²SCAN+rVV10 single point of a slab in our DFT code (144 atoms): 369 s on 60 vCPUs (Intel Xeon).", "r²SCAN+rVV10 single point of a slab in our DFT code, 2 runs (72 atoms): 47 to 145 s each on 16 vCPUs (Intel Xeon)."]}